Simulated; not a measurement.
{"series": "Diffusion of Ge in place of Si, with one Si vacancy, at charge 0, along grain boundaries of Si (diamond)", "what_changes": "the boundary", "about": "These values are gathered from the members' own records, and the series may have further members that aren't given here. A pair of members is compared in the methods that have both. The methods disagree on it if two put it in opposite orders, each by more than any stated margin, and it's otherwise too close to tell if one is within that margin. Signs are counted likewise. A percentage is null where the mean size is within the margin. Agreement between methods doesn't show that they're right.", "quantities": [{"quantity": "migration barrier in the easiest direction, in eV", "methods_and_checks": ["r²SCAN forms and saddles in the DFT code, from a learned potential's search, with the other methods as single points on those structures, scaled to their own lattices. They're at 0 K, with one defect in a small periodic cell. Each migration barrier counts from the lowest state in its own cell, so a boundary that binds the mover can have a higher one than the crystal and still carry more. A migration barrier leaves out the cost of forming the defect. A charged cell has no correction for its images. DD-PBE0 is a dielectric-dependent hybrid, whose share of exact exchange, 0.085, is one over r²SCAN's electronic permittivity of the host. Too few measurements could be compared to pass or fail our migration barriers in semiconductors. The mean error of r²SCAN was 1.39 eV for 5 activation energies of guests in polycrystalline Si, two of them of one guest (51% of their size, with 4 of ours too low). A dopant's measured one includes the cost of forming the defect that carries it, which a migration barrier doesn't. Counted instead from the dopant on its site, as we did only afterwards, As's two values are 30 and 33% too low."], "members": [{"member": "Σ3 (111)[1-10] symmetric tilt boundary", "note": "For Ge in place of Si, with one Si vacancy, at the boundary: in DD-PBE0, the program doubts its electronic state at its highest point along [1-10].", "r²SCAN": 0.66, "HSE06": 0.69, "DD-PBE0": 0.64, "PBEsol": 0.4}, {"member": "Σ9 (221)[1-10] symmetric tilt boundary", "note": "For Ge in place of Si, with one Si vacancy, at the boundary: the final single point at its lowest form is magnetic, which lowers it by 0.09 eV in r²SCAN, and it wasn't relaxed in that state.", "r²SCAN": 0.88, "HSE06": 0.98, "DD-PBE0": 0.85, "PBEsol": 0.61}, {"member": "Σ19 (331)[1-10] symmetric tilt boundary", "note": "For Ge in place of Si, with one Si vacancy, at the boundary: the final single point at its lowest form is magnetic, which lowers it by 0.06 eV in r²SCAN, and it wasn't relaxed in that state.", "r²SCAN": 1.42, "HSE06": 1.51, "DD-PBE0": 1.33, "PBEsol": 1.09}, {"member": "Σ5 (310)[001] symmetric tilt boundary", "r²SCAN": 2.34, "HSE06": 2.58, "DD-PBE0": 2.33, "PBEsol": 1.96}, {"member": "Σ5 (210)[001] symmetric tilt boundary", "r²SCAN": 2.14, "HSE06": 2.34, "DD-PBE0": 2.14, "PBEsol": 1.79}, {"member": "Σ13 (510)[001] symmetric tilt boundary", "r²SCAN": 1.94, "HSE06": 2.06, "DD-PBE0": 1.9, "PBEsol": 1.81}, {"member": "Σ7 (321)[-111] symmetric tilt boundary", "r²SCAN": 2.8, "HSE06": 2.96, "DD-PBE0": 2.72, "PBEsol": 2.4}, {"member": "Σ5 (001) twist boundary", "r²SCAN": 2.15, "HSE06": 2.33, "DD-PBE0": 2.11, "PBEsol": 1.87}], "agreement": {"margin": 0.05, "all methods": {"on_each_member's_sign": {"agree": 8, "disagree": 0}, "on_each_pair's_order": {"agree": 26, "disagree": 0, "too_close_to_tell": 2}}, "HSE06 against r²SCAN": {"on_each_member's_sign": {"agree": 8, "disagree": 0}, "on_each_pair's_order": {"agree": 27, "disagree": 0, "too_close_to_tell": 1}, "mean_difference": 0.14, "mean_absolute_difference_as_percent_of_the_mean_size": 7.8, "mean_absolute_difference_in_changes_between_members_as_percent_of_their_mean_size": 9.3}, "DD-PBE0 against r²SCAN": {"on_each_member's_sign": {"agree": 8, "disagree": 0}, "on_each_pair's_order": {"agree": 27, "disagree": 0, "too_close_to_tell": 1}, "mean_difference": -0.0387, "mean_absolute_difference_as_percent_of_the_mean_size": 2.2, "mean_absolute_difference_in_changes_between_members_as_percent_of_their_mean_size": 4.3}, "PBEsol against r²SCAN": {"on_each_member's_sign": {"agree": 8, "disagree": 0}, "on_each_pair's_order": {"agree": 26, "disagree": 0, "too_close_to_tell": 2}, "mean_difference": -0.3, "mean_absolute_difference_as_percent_of_the_mean_size": 16.7, "mean_absolute_difference_in_changes_between_members_as_percent_of_their_mean_size": 11.3}}}, {"quantity": "segregation energy of the lowest state, in eV (negative where it's bound)", "methods_and_checks": ["r²SCAN forms and saddles in the DFT code, from a learned potential's search, with the other methods as single points on those structures, scaled to their own lattices. They're at 0 K, with one defect in a small periodic cell. Each migration barrier counts from the lowest state in its own cell, so a boundary that binds the mover can have a higher one than the crystal and still carry more. A migration barrier leaves out the cost of forming the defect. A charged cell has no correction for its images. DD-PBE0 is a dielectric-dependent hybrid, whose share of exact exchange, 0.085, is one over r²SCAN's electronic permittivity of the host. Too few measurements could be compared to pass or fail our migration barriers in semiconductors. The mean error of r²SCAN was 1.39 eV for 5 activation energies of guests in polycrystalline Si, two of them of one guest (51% of their size, with 4 of ours too low). A dopant's measured one includes the cost of forming the defect that carries it, which a migration barrier doesn't. Counted instead from the dopant on its site, as we did only afterwards, As's two values are 30 and 33% too low."], "members": [{"member": "Σ3 (111)[1-10] symmetric tilt boundary", "note": "For Ge in place of Si, with one Si vacancy, at the boundary: in DD-PBE0, the program doubts its electronic state at its highest point along [1-10].", "r²SCAN": -0.19, "HSE06": -0.06, "DD-PBE0": -0.13, "PBEsol": -0.11}, {"member": "Σ9 (221)[1-10] symmetric tilt boundary", "note": "For Ge in place of Si, with one Si vacancy, at the boundary: the final single point at its lowest form is magnetic, which lowers it by 0.09 eV in r²SCAN, and it wasn't relaxed in that state.", "r²SCAN": -0.57, "HSE06": -0.61, "DD-PBE0": -0.53, "PBEsol": -0.45}, {"member": "Σ19 (331)[1-10] symmetric tilt boundary", "note": "For Ge in place of Si, with one Si vacancy, at the boundary: the final single point at its lowest form is magnetic, which lowers it by 0.06 eV in r²SCAN, and it wasn't relaxed in that state.", "r²SCAN": -1.09, "HSE06": -1.13, "DD-PBE0": -0.99, "PBEsol": -0.91}, {"member": "Σ5 (310)[001] symmetric tilt boundary", "r²SCAN": -1.66, "HSE06": -1.82, "DD-PBE0": -1.63, "PBEsol": -1.37}, {"member": "Σ5 (210)[001] symmetric tilt boundary", "r²SCAN": -1.87, "HSE06": -2.02, "DD-PBE0": -1.83, "PBEsol": -1.56}, {"member": "Σ13 (510)[001] symmetric tilt boundary", "r²SCAN": -1.54, "HSE06": -1.69, "DD-PBE0": -1.53, "PBEsol": -1.33}, {"member": "Σ7 (321)[-111] symmetric tilt boundary", "r²SCAN": -3.05, "HSE06": -3.24, "DD-PBE0": -2.96, "PBEsol": -2.68}, {"member": "Σ5 (001) twist boundary", "r²SCAN": -2.41, "HSE06": -2.57, "DD-PBE0": -2.32, "PBEsol": -2.03}], "agreement": {"margin": 0.05, "all methods": {"on_each_member's_sign": {"agree": 8, "disagree": 0}, "on_each_pair's_order": {"agree": 27, "disagree": 0, "too_close_to_tell": 1}}, "HSE06 against r²SCAN": {"on_each_member's_sign": {"agree": 8, "disagree": 0}, "on_each_pair's_order": {"agree": 28, "disagree": 0}, "mean_difference": -0.095, "mean_absolute_difference_as_percent_of_the_mean_size": 8.2, "mean_absolute_difference_in_changes_between_members_as_percent_of_their_mean_size": 10.1}, "DD-PBE0 against r²SCAN": {"on_each_member's_sign": {"agree": 8, "disagree": 0}, "on_each_pair's_order": {"agree": 28, "disagree": 0}, "mean_difference": 0.0575, "mean_absolute_difference_as_percent_of_the_mean_size": 3.7, "mean_absolute_difference_in_changes_between_members_as_percent_of_their_mean_size": 3.5}, "PBEsol against r²SCAN": {"on_each_member's_sign": {"agree": 8, "disagree": 0}, "on_each_pair's_order": {"agree": 27, "disagree": 0, "too_close_to_tell": 1}, "mean_difference": 0.242, "mean_absolute_difference_as_percent_of_the_mean_size": 15.7, "mean_absolute_difference_in_changes_between_members_as_percent_of_their_mean_size": 12.1}}}, {"quantity": "migration barrier in the easiest direction less the perfect crystal's, in eV", "methods_and_checks": ["r²SCAN forms and saddles in the DFT code, from a learned potential's search, with the other methods as single points on those structures, scaled to their own lattices. They're at 0 K, with one defect in a small periodic cell. Each migration barrier counts from the lowest state in its own cell, so a boundary that binds the mover can have a higher one than the crystal and still carry more. A migration barrier leaves out the cost of forming the defect. A charged cell has no correction for its images. DD-PBE0 is a dielectric-dependent hybrid, whose share of exact exchange, 0.085, is one over r²SCAN's electronic permittivity of the host. Too few measurements could be compared to pass or fail our migration barriers in semiconductors. The mean error of r²SCAN was 1.39 eV for 5 activation energies of guests in polycrystalline Si, two of them of one guest (51% of their size, with 4 of ours too low). A dopant's measured one includes the cost of forming the defect that carries it, which a migration barrier doesn't. Counted instead from the dopant on its site, as we did only afterwards, As's two values are 30 and 33% too low."], "members": [{"member": "Σ3 (111)[1-10] symmetric tilt boundary", "note": "For Ge in place of Si, with one Si vacancy, at the boundary: in DD-PBE0, the program doubts its electronic state at its highest point along [1-10].", "r²SCAN": 0.15, "HSE06": 0.08, "DD-PBE0": 0.08, "PBEsol": 0.05}, {"member": "Σ9 (221)[1-10] symmetric tilt boundary", "note": "For Ge in place of Si, with one Si vacancy, at the boundary: the final single point at its lowest form is magnetic, which lowers it by 0.09 eV in r²SCAN, and it wasn't relaxed in that state.", "r²SCAN": 0.36, "HSE06": 0.37, "DD-PBE0": 0.28, "PBEsol": 0.26}, {"member": "Σ19 (331)[1-10] symmetric tilt boundary", "note": "For Ge in place of Si, with one Si vacancy, at the boundary: the final single point at its lowest form is magnetic, which lowers it by 0.06 eV in r²SCAN, and it wasn't relaxed in that state.", "r²SCAN": 0.91, "HSE06": 0.9, "DD-PBE0": 0.76, "PBEsol": 0.75}, {"member": "Σ5 (310)[001] symmetric tilt boundary", "r²SCAN": 1.83, "HSE06": 1.97, "DD-PBE0": 1.76, "PBEsol": 1.62}, {"member": "Σ5 (210)[001] symmetric tilt boundary", "r²SCAN": 1.63, "HSE06": 1.73, "DD-PBE0": 1.57, "PBEsol": 1.45}, {"member": "Σ13 (510)[001] symmetric tilt boundary", "r²SCAN": 1.42, "HSE06": 1.45, "DD-PBE0": 1.33, "PBEsol": 1.46}, {"member": "Σ7 (321)[-111] symmetric tilt boundary", "r²SCAN": 2.28, "HSE06": 2.35, "DD-PBE0": 2.15, "PBEsol": 2.06}, {"member": "Σ5 (001) twist boundary", "r²SCAN": 1.64, "HSE06": 1.72, "DD-PBE0": 1.54, "PBEsol": 1.53}], "agreement": {"margin": 0.05, "all methods": {"on_each_member's_sign": {"agree": 7, "disagree": 0, "too_close_to_tell": 1}, "on_each_pair's_order": {"agree": 26, "disagree": 0, "too_close_to_tell": 2}}, "HSE06 against r²SCAN": {"on_each_member's_sign": {"agree": 8, "disagree": 0}, "on_each_pair's_order": {"agree": 27, "disagree": 0, "too_close_to_tell": 1}, "mean_difference": 0.0438, "mean_absolute_difference_as_percent_of_the_mean_size": 5.0, "mean_absolute_difference_in_changes_between_members_as_percent_of_their_mean_size": 9.2}, "DD-PBE0 against r²SCAN": {"on_each_member's_sign": {"agree": 8, "disagree": 0}, "on_each_pair's_order": {"agree": 27, "disagree": 0, "too_close_to_tell": 1}, "mean_difference": -0.0937, "mean_absolute_difference_as_percent_of_the_mean_size": 7.3, "mean_absolute_difference_in_changes_between_members_as_percent_of_their_mean_size": 4.2}, "PBEsol against r²SCAN": {"on_each_member's_sign": {"agree": 7, "disagree": 0, "too_close_to_tell": 1}, "on_each_pair's_order": {"agree": 26, "disagree": 0, "too_close_to_tell": 2}, "mean_difference": -0.13, "mean_absolute_difference_as_percent_of_the_mean_size": 11.0, "mean_absolute_difference_in_changes_between_members_as_percent_of_their_mean_size": 10.8}}}, {"quantity": "activation energy of that mover's dilute flux in the easiest direction less the perfect crystal's, in eV (with the segregation energy counted)", "methods_and_checks": ["r²SCAN forms and saddles in the DFT code, from a learned potential's search, with the other methods as single points on those structures, scaled to their own lattices. They're at 0 K, with one defect in a small periodic cell. Each migration barrier counts from the lowest state in its own cell, so a boundary that binds the mover can have a higher one than the crystal and still carry more. A migration barrier leaves out the cost of forming the defect. A charged cell has no correction for its images. DD-PBE0 is a dielectric-dependent hybrid, whose share of exact exchange, 0.085, is one over r²SCAN's electronic permittivity of the host. Too few measurements could be compared to pass or fail our migration barriers in semiconductors. The mean error of r²SCAN was 1.39 eV for 5 activation energies of guests in polycrystalline Si, two of them of one guest (51% of their size, with 4 of ours too low). A dopant's measured one includes the cost of forming the defect that carries it, which a migration barrier doesn't. Counted instead from the dopant on its site, as we did only afterwards, As's two values are 30 and 33% too low."], "members": [{"member": "Σ3 (111)[1-10] symmetric tilt boundary", "note": "For Ge in place of Si, with one Si vacancy, at the boundary: in DD-PBE0, the program doubts its electronic state at its highest point along [1-10].", "r²SCAN": -0.05, "HSE06": 0.02, "DD-PBE0": -0.05, "PBEsol": -0.05}, {"member": "Σ9 (221)[1-10] symmetric tilt boundary", "note": "For Ge in place of Si, with one Si vacancy, at the boundary: the final single point at its lowest form is magnetic, which lowers it by 0.09 eV in r²SCAN, and it wasn't relaxed in that state.", "r²SCAN": -0.21, "HSE06": -0.24, "DD-PBE0": -0.25, "PBEsol": -0.18}, {"member": "Σ19 (331)[1-10] symmetric tilt boundary", "note": "For Ge in place of Si, with one Si vacancy, at the boundary: the final single point at its lowest form is magnetic, which lowers it by 0.06 eV in r²SCAN, and it wasn't relaxed in that state.", "r²SCAN": -0.19, "HSE06": -0.23, "DD-PBE0": -0.23, "PBEsol": -0.16}, {"member": "Σ5 (310)[001] symmetric tilt boundary", "r²SCAN": 0.17, "HSE06": 0.15, "DD-PBE0": 0.13, "PBEsol": 0.24}, {"member": "Σ5 (210)[001] symmetric tilt boundary", "r²SCAN": -0.24, "HSE06": -0.3, "DD-PBE0": -0.26, "PBEsol": -0.11}, {"member": "Σ13 (510)[001] symmetric tilt boundary", "r²SCAN": -0.11, "HSE06": -0.23, "DD-PBE0": -0.2, "PBEsol": 0.13}, {"member": "Σ7 (321)[-111] symmetric tilt boundary", "r²SCAN": -0.77, "HSE06": -0.89, "DD-PBE0": -0.81, "PBEsol": -0.62}, {"member": "Σ5 (001) twist boundary", "r²SCAN": -0.77, "HSE06": -0.86, "DD-PBE0": -0.77, "PBEsol": -0.51}], "agreement": {"margin": 0.05, "all methods": {"on_each_member's_sign": {"agree": 6, "disagree": 1, "too_close_to_tell": 1}, "on_each_pair's_order": {"agree": 21, "disagree": 2, "too_close_to_tell": 5}}, "HSE06 against r²SCAN": {"on_each_member's_sign": {"agree": 7, "disagree": 0, "too_close_to_tell": 1}, "on_each_pair's_order": {"agree": 22, "disagree": 0, "too_close_to_tell": 6}, "mean_difference": -0.0512, "mean_absolute_difference_as_percent_of_the_mean_size": 21.9, "mean_absolute_difference_in_changes_between_members_as_percent_of_their_mean_size": 19.2}, "DD-PBE0 against r²SCAN": {"on_each_member's_sign": {"agree": 7, "disagree": 0, "too_close_to_tell": 1}, "on_each_pair's_order": {"agree": 22, "disagree": 0, "too_close_to_tell": 6}, "mean_difference": -0.0338, "mean_absolute_difference_as_percent_of_the_mean_size": 10.8, "mean_absolute_difference_in_changes_between_members_as_percent_of_their_mean_size": 8.4}, "PBEsol against r²SCAN": {"on_each_member's_sign": {"agree": 6, "disagree": 1, "too_close_to_tell": 1}, "on_each_pair's_order": {"agree": 23, "disagree": 1, "too_close_to_tell": 4}, "mean_difference": 0.114, "mean_absolute_difference_as_percent_of_the_mean_size": 36.3, "mean_absolute_difference_in_changes_between_members_as_percent_of_their_mean_size": 31.1}}}]}